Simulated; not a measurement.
{"formula": "La8Pd4O21", "space_group": "P6_3cm", "property": "magnetic ground state among collinear orders", "method": {"name": "r²SCAN", "program": "dft", "known_error": "On oxides and halides that come out as metals without a U in our tests, it told rightly whether a magnet has a net moment or is an antiferromagnet in 25 of 44, and gave moments to 32 of 38 that have no magnetic order. Its competing phases and elements may have used any of our builds. Put on one zero, their energies agreed within 0.13 meV per atom in nine of ten, but about one magnetic run in fifty ended in another state."}, "notes": ["The moments are spins alone, and a site's is that within a sphere whose radius is about 0.4 of its atom's shortest bond.", "A label such as Pd1 counts that element's sites, in the structure's order.", "Without a U, r²SCAN can turn an insulating oxide or halide with moments into a metal.", "r²SCAN can give a metal moments that are too large, or that the real one lacks, and can choose the wrong order."], "caution": "Some of these results are doubtful; see the notes after them.", "structure": {"cell": {"a": 9.882, "c": 10.836}, "sites": [["La", "4b", "1/3", "2/3", 0], ["La", "6c", 0.2401, 0, 0.1565], ["La", "6c", 0.3988, 0, 0.7923], ["Pd", "2a", 0, 0, 0.3898], ["Pd", "6c", 0.3565, 0, 0.4851], ["O", "6c", 0.1545, 0, 0.5079], ["O", "6c", 0.1587, 0, 0.7788], ["O", "6c", 0.442, 0, 0.0073], ["O", "12d", 0.1588, 0.4558, 0.3493], ["O", "12d", 0.1638, 0.4373, 0.617]], "relaxed_in": "r²SCAN", "starting_structure": "a guess, made by putting other elements into another crystal's structure, and relaxing or resizing it with learned potentials"}, "values": {"magnetic_order": "ferromagnetic", "kind_of_order_is_decided_in_this_method": true, "net_moment_μB_per_formula_unit": 2.0, "magnetisation_T": 0.051, "site_moments_μB": {"Pd1": 0.12, "Pd2": 0.14, "O1": 0.05, "O2": 0.06, "O3": 0.07, "O4": 0.06, "O5": 0.07}, "spin_polarisation_at_fermi_level_percent": -90, "whole_band_gap_of_the_insulating_spin_eV": 1.96, "list_of_orders": [{"order": "parallel spins", "energy_meV_per_magnetic_atom": 0}, {"order": "no moments", "energy_meV_per_magnetic_atom": 14.8}]}, "ground_state": {"method": "r²SCAN", "program": "dft", "energy_above_hull_meV_per_atom": 10}, "notes_on_the_results": {"notes": ["By their coarse meshes of k-points, the list's energies can be several meV off.", "The polarisation is averaged over about 0.1 eV, and is negative since it favours the minority spin.", "This is the lowest state found from nine collinear starts. The list's distances and energies, per Pd, are from rougher runs with fewer k-points, on the structure relaxed from parallel spins. With the full k-points, and relaxed only where that promised a gain, the best other state lies 14.9 meV per Pd higher.", "The ground state's Fermi level lies about 0.1 eV below a gap of about 1.7 eV, with 4 holes between them for every 66 atoms. It is a half-metal, with its gap in the majority spin. The polarisation's average reaches an edge of that gap, so the polarisation isn't a half-metal's 100% in the other spin, and the crystal may only be near one."]}}